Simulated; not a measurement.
{"material": "amorphous Al₄₇Si₄₀Sr₁₃ oxynitride with 18% N", "family": "silicate, aluminate and oxynitride glasses", "design": {"Al": 47, "Mg": 0, "Sr": 13, "La": 0, "Y": 0, "Sc": 0, "Ta": 0, "Ti": 0, "nitrogen": 18}, "nominal_atomic_percent": {"Al": 18.8, "Si": 16.0, "Sr": 5.2, "O": 49.2, "N": 10.8}, "method": "One small cell of this glass, which a learned potential quenched from the melt. r²SCAN in the DFT code relaxed the atoms without spin, in a cell whose volume the potential had set, and HSE06 was run on the result. A gap lies between a cell's highest filled and lowest empty levels at Γ, so tail and defect states count. The formation energy is from the elements' crystals and O₂ and N₂ molecules, with no correction. The quench is many orders of magnitude faster than any real melt's, and the glass has no hydrogen or pores, so a deposited film may be denser or lighter. This composition may crystallise, unmix or lose nitrogen when it is really melted.", "check_against_measurements": "None of these values has been checked against measurements.", "atoms_in_the_cell": {"Al": 14, "N": 8, "O": 39, "Si": 13, "Sr": 4}, "shows_crystalline_order": false, "formation_energy_ev_per_atom": -2.733, "r2scan_gap_ev": 3.342, "hse06_gap_ev": 4.254, "relaxation": {"converged": true, "steps": 12, "energy_change_ev": -0.139, "largest_force_left_ev_per_angstrom": 0.046}, "structure_from_the_learned_potential": {"cubic_cell_side_angstrom": 10.071, "positions_angstrom": {"Al": [[4.639, 5.279, 1.265], [8.712, 0.5, 5.599], [0.986, 0.986, 4.311], [2.573, 0.886, 1.878], [0.151, 5.271, 2.405], [7.421, 6.596, 1.901], [8.24, 9.344, 3.102], [2.395, 3.565, 2.422], [4.774, 2.269, 0.659], [0.946, 8.345, 1.702], [3.104, 0.381, 6.716], [0.594, 2.74, 0.241], [9.917, 3.682, 5.332], [3.253, 9.179, 4.062]], "N": [[7.104, 1.492, 5.865], [2.636, 2.061, 7.481], [2.008, 1.965, 3.194], [2.675, 4.853, 3.598], [4.887, 10.043, 4.245], [7.294, 9.144, 5.286], [2.689, 9.671, 8.322], [1.906, 1.477, 0.29]], "O": [[8.928, 7.279, 6.16], [6.85, 6.277, 7.941], [9.91, 1.914, 5.288], [7.023, 0.448, 2.606], [7.544, 2.564, 8.38], [1.093, 6.816, 2.604], [4.844, 5.308, 9.588], [8.564, 3.898, 6.438], [7.622, 0.196, 9.71], [6.072, 3.956, 6.574], [6.483, 2.473, 0.646], [6.56, 6.323, 5.325], [8.999, 2.298, 0.582], [7.954, 7.525, 3.428], [5.523, 2.515, 3.486], [2.219, 10.065, 5.242], [3.16, 7.496, 4.246], [3.348, 7.221, 8.702], [9.528, 9.805, 6.952], [8.83, 8.089, 8.849], [0.987, 4.057, 1.38], [4.89, 10.044, 6.79], [2.565, 4.688, 8.378], [7.095, 7.92, 0.737], [3.629, 6.618, 1.753], [4.441, 5.741, 6.908], [9.281, 9.009, 1.478], [6.194, 5.398, 2.062], [9.566, 4.444, 3.802], [4.422, 1.35, 9.317], [4.422, 0.87, 1.771], [0.955, 7.622, 7.612], [3.878, 3.617, 1.33], [8.841, 5.703, 1.381], [1.329, 4.053, 6.181], [1.32, 8.136, 0.069], [0.457, 3.377, 8.674], [9.607, 9.966, 4.008], [2.17, 9.356, 2.532]], "Si": [[1.722, 3.486, 7.642], [9.554, 8.266, 7.339], [3.811, 5.681, 8.436], [7.683, 1.851, 9.831], [2.749, 6.417, 3.119], [7.653, 7.517, 5.12], [8.29, 8.841, 0.133], [5.513, 0.97, 3.057], [5.992, 0.146, 5.584], [2.025, 8.197, 8.716], [2.816, 1.172, 8.98], [7.328, 2.895, 6.775], [6.075, 5.619, 6.736]], "Sr": [[8.826, 5.311, 8.787], [7.584, 3.395, 2.684], [3.879, 3.571, 5.213], [5.251, 8.901, 8.988]]}}, "structure_relaxed_by_dft": {"cubic_cell_side_angstrom": 10.071, "positions_angstrom": {"Al": [[4.673, 5.312, 1.248], [8.708, 0.527, 5.584], [0.994, 0.996, 4.301], [2.572, 0.906, 1.886], [0.209, 5.277, 2.458], [7.469, 6.583, 1.897], [8.184, 9.341, 3.166], [2.391, 3.58, 2.393], [4.765, 2.299, 0.64], [0.923, 8.373, 1.719], [3.1, 0.324, 6.714], [0.583, 2.729, 0.234], [9.918, 3.698, 5.343], [3.249, 9.182, 4.063]], "N": [[7.08, 1.475, 5.853], [2.606, 1.998, 7.45], [2.069, 1.985, 3.226], [2.546, 4.875, 3.586], [4.84, 0.055, 4.255], [7.289, 9.144, 5.2], [2.706, 9.641, 8.356], [1.92, 1.492, 0.292]], "O": [[8.894, 7.307, 6.19], [6.983, 6.119, 7.959], [9.921, 1.924, 5.28], [6.998, 0.451, 2.618], [7.538, 2.515, 8.352], [1.099, 6.866, 2.622], [4.884, 5.384, 9.588], [8.544, 3.874, 6.432], [7.575, 0.19, 9.726], [6.033, 3.915, 6.558], [6.476, 2.492, 0.624], [6.583, 6.3, 5.349], [8.988, 2.279, 0.552], [7.974, 7.493, 3.436], [5.522, 2.56, 3.423], [2.198, 10.037, 5.246], [3.212, 7.496, 4.243], [3.275, 7.172, 8.71], [9.495, 9.837, 6.957], [8.814, 8.133, 8.861], [0.967, 4.036, 1.377], [4.892, 9.94, 6.788], [2.68, 4.582, 8.361], [7.078, 7.913, 0.746], [3.635, 6.615, 1.767], [4.521, 5.813, 6.94], [9.258, 9.019, 1.49], [6.224, 5.409, 2.055], [9.542, 4.466, 3.824], [4.417, 1.367, 9.295], [4.419, 0.88, 1.744], [0.911, 7.643, 7.626], [3.885, 3.66, 1.316], [8.904, 5.725, 1.388], [1.32, 4.065, 6.208], [1.296, 8.133, 0.086], [0.488, 3.374, 8.671], [9.594, 9.983, 3.999], [2.172, 9.376, 2.531]], "Si": [[1.743, 3.452, 7.632], [9.522, 8.307, 7.343], [3.842, 5.675, 8.427], [7.663, 1.848, 9.812], [2.744, 6.433, 3.127], [7.644, 7.504, 5.117], [8.264, 8.85, 0.153], [5.495, 1.007, 3.04], [5.98, 0.127, 5.571], [1.996, 8.18, 8.735], [2.811, 1.165, 8.976], [7.304, 2.879, 6.761], [6.135, 5.568, 6.764]], "Sr": [[8.984, 5.347, 8.801], [7.606, 3.399, 2.668], [3.832, 3.533, 5.138], [5.19, 8.92, 9.057]]}}, "run_times": ["a learned potential's quench at 7 K/ps in LAMMPS, 4 melts to a run, 4 runs (398 to 400 atoms): 3,796 to 3,887 s each on 4 vCPUs (AMD EPYC).", "a learned potential's quench of 6 small cells in LAMMPS (80 atoms): 242 s on 4 vCPUs (AMD EPYC).", "r²SCAN relaxation, 6 runs (78 to 82 atoms): 21 to 42 s each on 16 vCPUs (AMD EPYC, Intel Xeon).", "r²SCAN single point, 6 runs (78 to 82 atoms): 5 to 13 s each on 16 vCPUs (AMD EPYC, Intel Xeon).", "HSE06 single point, 6 runs (78 to 82 atoms): 12 to 54 s each on 16 vCPUs (AMD EPYC, Intel Xeon)."]}